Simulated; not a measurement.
{"property": "nucleation of a metal on a surface: a small cluster, flat against heaped", "metal": "In", "atoms": 5, "substrate": "bare MgO(100)", "series": ["In clusters on bare MgO(100), by the number of atoms", "Clusters of 5 atoms on bare MgO(100), by the metal", "Clusters of 5 In atoms, by the substrate"], "slab": "The slab was cut from the bulk crystal, with 3 planes, of which the lowest is held. Its back is bare and relaxed. Its cell has 96 atoms.", "method": "Plane-wave PAW DFT, with a dipole correction, a 2×2 k-mesh shifted off Γ and 0.03 eV of Gaussian smearing, from which the energies are extrapolated to none. r²SCAN+rVV10 (cutoff 570 eV) chose the structures. PBEsol (510 eV) and rev-vdW-DF2 (510 eV) relaxed those again wherever they give a value, with no wider search. All are on r²SCAN+rVV10's lattice. In the DFT code each final energy had a search for lower electronic states with collinear spins, which doesn't try every magnetic order. There is no spin–orbit, zero-point or thermal term, and no vibrations were calculated. The free atom is in each method's lowest state, which needn't be the real atom's.", "search": "The learned potentials PET-MAD-S v1.6.0 and PET-OMat-S v1.0.0 (with D3) and a third one relaxed 470 random, grown and altered starts, and any that split or came within 4.3 Å of its periodic image was dropped. r²SCAN+rVV10 at 450 eV on a 1×1 k-mesh shifted off Γ began to relax 23 of their low structures, and went on with 8, of which 3 had the full settings. A potential also chose some of the relaxations' steps, but every structure here ends on DFT's own forces (at most 0.06 eV/Å, or 0.08 in the other relaxed methods).", "definitions": "A cluster is heaped if an atom sits on top of others, or stands over 1.2 Å above one and clearly further from the slab, so an upright one counts. Any other is called flat, and can be tilted, puckered or even three-dimensional. Either may be a saddle. One under which a bond of the slab has parted counts apart, as reacted. Reactions, alloying and defects weren't searched for. But for their difference, the energies are of the lower of flat and heaped, and a positive binding is a gain.", "known_errors": "This method missed our own marks against measurements. In r²SCAN+rVV10, dimers' binding on metals had a median error of 47% (0.09 eV; always guessing the measured median gives 34%), too strong in 6 of 14, with the right sign in 10 of 11 changes over 0.1 eV. Lone atoms' binding, nearly all on metals, had a median error of 26% (0.53 eV; always guessing the measured median gives 15%), too strong in 21 of 26, with the right sign in 48 of 62 changes over 0.1 eV. Whether the flat cluster of six is the lower gave the observed wetting in 50 of 59 pairs, and wrongly said 'wets' in 9 and 'does not wet' in 0, while guessing that metals alone are wetted gets 50. No nitride, silica or passivated face was among these. A search of twice the effort from another seed, on 25 random pairs of this sort, ended over 0.1 eV lower for 8 of 129 structures and as much higher for 1 (by at most 1.2 eV, or 11% of that one's binding against free atoms). It found 6 forms that the first hadn't, and missed 3. With a denser mesh (and a metal one layer thicker) or a wider sheet, the binding per atom of 12 clusters of four against free atoms moved by at most 0.09 eV (2%). Heaped less flat moved by at most 0.11 eV (10% of its mean size), but for one case whose new search missed the lowest heap, by 2.0 eV.", "energies_eV": {"heaped less flat, for the whole cluster (positive if flat is lower)": {"r²SCAN+rVV10": 0.16, "PBEsol": 0.01, "rev-vdW-DF2": 0.1}, "binding per atom, against lone adatoms": {"r²SCAN+rVV10": 1.04, "PBEsol": 1.14, "rev-vdW-DF2": 1.01}, "binding of the last atom, against a lone adatom": {"r²SCAN+rVV10": 0.86, "PBEsol": 0.91, "rev-vdW-DF2": 0.8}, "binding per atom, against free atoms": {"r²SCAN+rVV10": 1.93, "PBEsol": 1.91, "rev-vdW-DF2": 1.72}, "binding against two clusters, of 3 and 2 atoms": {"r²SCAN+rVV10": 1.61, "PBEsol": 1.82, "rev-vdW-DF2": 1.6}}, "agreement_on_the_sign": {"heaped less flat, for the whole cluster (positive if flat is lower)": "too close to tell, as a value is within 0.05 eV of zero", "binding per atom, against lone adatoms": "all 3 methods agree"}, "structures_in_r²SCAN+rVV10": {"surface_cell_ang": [[11.87, 0.0], [0.0, 11.87]], "flat": {"shape": "planar", "raised_atoms": 0, "distances_between_neighbours_ang": [2.93, 3.01, 3.02, 3.02, 3.05], "each_atom's_nearest_in_the_slab_ang": ["O 2.50", "O 2.50", "O 2.52", "O 2.43", "O 2.55"], "heights_over_the_clean_slab's_highest_atom_but_H_ang": [2.52, 2.52, 2.54, 2.43, 2.58], "largest_move_of_a_slab_atom_but_H_ang": 0.07, "bader_charge_e": -0.21, "atoms'_Hirshfeld_moments_muB": [0.3, 0.1, 0.1, 0.1, 0.2], "moment_of_the_cell_muB": 1.0, "highest_filled_and_lowest_empty_level_on_the_mesh_from_the_vacuum_eV": [-3.8, -3.08], "binding_within_the_cluster_lifted_off_and_frozen_eV": 6.54, "binding_of_that_frozen_cluster_to_the_slab_eV": 3.09, "distance_to_its_periodic_image_ang": 6.0, "atoms_from_its_middle_ang": ["In 2.43 1.88 0.00", "In -0.58 1.68 0.00", "In 2.33 -1.16 0.02", "In -0.59 -1.35 -0.09", "In -3.58 -1.05 0.07"], "nearest_slab_atoms_ang": ["O -0.60 -1.21 -2.52", "O 2.37 1.77 -2.49", "O -0.59 1.76 -2.50", "O 2.37 -1.20 -2.50", "O -3.55 -1.20 -2.48", "Mg -2.09 -2.74 -2.54", "Mg 0.90 -2.75 -2.54", "Mg 3.88 3.28 -2.53", "Mg 0.90 0.28 -2.56", "Mg -2.11 0.32 -2.56", "Mg -5.07 0.31 -2.54", "Mg 0.88 3.31 -2.54", "Mg 3.91 0.28 -2.54", "Mg 3.88 -2.71 -2.54", "Mg -2.11 3.28 -2.54"]}, "heaped": {"shape": "three-dimensional", "raised_atoms": 1, "distances_between_neighbours_ang": [2.96, 2.96, 2.98, 3.07, 3.07, 3.24, 3.24, 3.28], "each_atom's_nearest_in_the_slab_ang": ["O 2.44", "O 2.44", "Mg 4.63", "O 2.56", "O 2.53"], "heights_over_the_clean_slab's_highest_atom_but_H_ang": [2.5, 2.5, 4.58, 2.56, 2.53], "largest_move_of_a_slab_atom_but_H_ang": 0.08, "bader_charge_e": -0.19, "atoms'_Hirshfeld_moments_muB": [0.0, 0.0, 0.2, 0.2, 0.3], "moment_of_the_cell_muB": 1.0, "highest_filled_and_lowest_empty_level_on_the_mesh_from_the_vacuum_eV": [-4.0, -3.17], "binding_within_the_cluster_lifted_off_and_frozen_eV": 6.85, "binding_of_that_frozen_cluster_to_the_slab_eV": 2.63, "distance_to_its_periodic_image_ang": 8.6, "atoms_from_its_middle_ang": ["In 1.39 1.55 -0.44", "In -1.55 -1.39 -0.43", "In 0.15 -0.15 1.65", "In -1.68 1.68 -0.37", "In 1.68 -1.68 -0.41"], "nearest_slab_atoms_ang": ["O 1.46 1.50 -2.87", "O -1.50 -1.46 -2.87", "O 1.45 -1.45 -2.92", "O -1.50 1.50 -2.92", "Mg 2.98 -2.98 -2.94", "Mg -3.02 3.02 -2.94", "Mg -0.03 3.06 -2.94", "Mg -3.06 0.03 -2.94", "Mg -0.02 0.02 -2.98", "Mg 2.98 3.02 -2.96", "Mg -3.02 -2.98 -2.96", "Mg 3.01 0.02 -2.96", "Mg -0.02 -3.01 -2.96"]}}, "lone_adatom": {"binding_against_the_free_atom_eV": {"r²SCAN+rVV10": 0.89, "PBEsol": 0.77, "rev-vdW-DF2": 0.71}, "in_r²SCAN+rVV10": {"each_atom's_nearest_in_the_slab_ang": ["O 2.39"], "heights_over_the_clean_slab's_highest_atom_but_H_ang": [2.48], "largest_move_of_a_slab_atom_but_H_ang": 0.09, "bader_charge_e": -0.04, "atoms'_Hirshfeld_moments_muB": [0.6], "moment_of_the_cell_muB": 1.0, "highest_filled_and_lowest_empty_level_on_the_mesh_from_the_vacuum_eV": [-3.09, -2.52]}}, "free_atom's_unpaired_electrons": {"r²SCAN+rVV10": 1.0, "PBEsol": 1.0, "rev-vdW-DF2": 1.0, "HSE06+D3(BJ)": 1.0}, "clean_slab_in_r²SCAN+rVV10": {"band_edges_from_the_vacuum_on_a_2x2_mesh_through_Gamma_eV": [-5.46, -1.36]}, "other_runs": "Those of the lone adatom, the clean slab and the other references are in this pair's record of two atoms, and each smaller cluster's in its own.", "run_times": ["relaxations with a learned potential, and not DFT, 5 runs (101 atoms): 1 to 17 s each on one shared H100.", "search for a cluster's structures on the learned potential PET-MAD-S v1.6.0 (101 atoms): 481 s on 8 vCPUs (AMD EPYC).", "search for a cluster's structures on the learned potential PET-OMat-S v1.0.0 (101 atoms): 437 s on 8 vCPUs (AMD EPYC).", "r²SCAN+rVV10 points of a first look at a cluster, in the DFT code, 7 runs (101 atoms): 153 to 338 s each on 8 vCPUs (AMD EPYC, AMD EPYC 9755, Intel Xeon).", "r²SCAN+rVV10 points of a first look at a cluster (first steps chosen on PET-MAD-S v1.6.0, corrected to them), in the DFT code, 9 runs (101 atoms): 125 to 602 s each on 8 vCPUs (AMD EPYC, AMD EPYC 9755, Intel Xeon).", "r²SCAN+rVV10 points of a first look at a cluster (first steps chosen on PET-OMat-S v1.0.0, corrected to them), in the DFT code, 7 runs (101 atoms): 156 to 399 s each on 8 vCPUs (AMD EPYC, AMD EPYC 9755, Intel Xeon).", "r²SCAN+rVV10 points that relax a cluster (first steps chosen on PET-OMat-S v1.0.0, corrected to them), in the DFT code, 3 runs (101 atoms): 140 to 174 s each on 8 vCPUs (AMD EPYC).", "r²SCAN+rVV10 points that relax a cluster (first steps chosen on PET-MAD-S v1.6.0, corrected to them), in the DFT code, 4 runs (101 atoms): 441 to 961 s each on 8 vCPUs (AMD EPYC, Intel Xeon).", "r²SCAN+rVV10 points that relax a cluster, in the DFT code (101 atoms): 72 s on 8 vCPUs (AMD EPYC).", "r²SCAN+rVV10 points that relax a cluster, with the search for lower states (first steps chosen on PET-OMat-S v1.0.0, corrected to them), in the DFT code, 2 runs (101 atoms): 843 to 945 s each on 16 vCPUs (AMD EPYC, Intel Xeon).", "r²SCAN+rVV10 points that relax a cluster, with the search for lower states, in the DFT code (101 atoms): 1,467 s on 16 vCPUs (Intel Xeon).", "PBEsol points that relax a cluster, with the search for lower states (first steps chosen on PET-OMat-S v1.0.0, corrected to them), in the DFT code, 2 runs (101 atoms): 106 to 406 s each on 16 vCPUs (AMD EPYC).", "rev-vdW-DF2 points that relax a cluster, with the search for lower states (first steps chosen on PET-OMat-S v1.0.0, corrected to them), in the DFT code, 2 runs (101 atoms): 228 to 364 s each on 16 vCPUs (AMD EPYC, Intel Xeon).", "r²SCAN+rVV10 single points of a cluster lifted off its slab, with the search for lower states, in the DFT code, 2 runs (5 atoms): 190 to 232 s each on 8 vCPUs (AMD EPYC)."]}